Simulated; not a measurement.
{"formula": "Gd5O4(TeO3)2Br3", "space_group": "C2/m", "property": "refractive index and optical absorption", "method": {"name": "r²SCAN by independent particles, moved to HSE06's gap, without excitons, local fields, phonons or spin–orbit coupling", "program": "dft", "known_error": "We have no test on magnets, and in our tests on 54 other crystals with direct gaps over 1.2 eV, it missed the refractive index measured below the gap by 3% on average."}, "notes": ["In a magnet one shift for all transitions is crude, and those within an ion's own shell, which colour many such crystals, are missing. If p, d or f levels of Te form a band edge, spin–orbit coupling mixes them, which can shrink the spread between polarisations. r²SCAN misplaces the f levels of Gd, so the transitions from or to them are unreliable.", "Spin–orbit coupling, which is left out, narrows the band gap by an estimated 0.06 eV, and may move the onsets by as much.", "The remaining notes are on the crystal's structure and ground state.", "The gap in r²SCAN is typically 20 to 30% too narrow, by our tests.", "r²SCAN can choose the wrong magnetic order, or give one to a crystal that really has none."], "caution": "The crystal's structure or ground state is in some doubt; see the notes after the results.", "structure": {"cell": {"a": 12.487, "b": 5.581, "c": 10.329, "beta": 92.01}, "sites": [["Gd", "2a", 0, 0, 0], ["Gd", "4i", 0.293, 0, 0.0988], ["Gd", "4i", 0.3942, 0, 0.7804], ["Te", "4i", 0.0797, 0, 0.6823], ["Br", "2d", 0, 0.5, 0.5], ["Br", "4i", 0.1782, 0, 0.3574], ["O", "4i", 0.2212, 0, 0.7371], ["O", "8j", 0.0462, 0.2437, 0.8038], ["O", "8j", 0.1468, 0.2521, 0.0554]], "relaxed_in": "r²SCAN", "starting_structure": "a guess, made by putting other elements into another crystal's structure, and relaxing or resizing it with learned potentials"}, "values": {"refractive_index_at_long_wavelengths": 2.04, "electronic_permittivity": 4.17, "refractive_index_at_589_nm": 2.1, "refractive_index_at_589_nm_by_polarisation": {"at 20° from c": 2.04, "along b": 2.1, "at 18° from a": 2.14}, "birefringence_at_long_wavelengths": 0.086, "birefringence_at_589_nm": 0.096, "abbe_number": 27, "onset_of_direct_absorption_at_1_per_μm_eV": 4.61, "onset_above_band_gap_eV": 0.02, "onset_of_direct_absorption_at_10_per_μm_eV": 4.67, "direct_absorption_at_589_nm_per_μm": 0, "efficiency_of_an_ideal_solar_cell_0.5_μm_thick_by_direct_absorption_percent": 0.0}, "ground_state": {"method": "r²SCAN", "program": "dft", "energy_above_hull_meV_per_atom": 0, "magnetic_order": "antiferromagnetic", "kind_of_order_is_decided_in_this_method": false}, "notes_on_the_results": {"notes": ["Every transition is moved up by 0.74 eV, which makes the least direct gap 4.61 eV, as in HSE06. That is also its band gap, to within 0.02 eV.", "The transition across r²SCAN's least direct gap is allowed: its Kane energy 2|p|²/m is 1.68 eV, as a mean over polarisations. That is summed over the 2 transitions within about 0.03 eV of the lowest. Another strong transition lies only 0.11 eV higher, and isn't counted.", "Some polarisation reaches 1 per μm at 4.61 eV, and at 4.85 eV all of them do, a spread of 0.24 eV. The first polarisation lies along b and the last at 42° from c, 90° apart.", "Up to 12 eV, the mean ε₂, smoothed by 0.1 eV, has peaks of 4.7 at 5.8 eV and 5.5 at 9.8 eV.", "The onsets share the error of HSE06's gap. In our tests on crystals other than halides to which it gave 4 to 6 eV, HSE06 missed 14 measured band gaps by 0.4 eV on average, nearly always too narrow, and 28 edges of absorption by as much, either way.", "The remaining notes are on the crystal's structure and ground state.", "The magnetic order is undecided, since the lowest states are too close to rank with confidence."]}, "run_times": {"this_property": ["HSE06 single point with band energies (40 atoms, 10 k-points, bands at 9 k-points, spin-polarised): 1.8 min on 32 vCPUs (Intel Xeon).", "r²SCAN single point with independent-particle optics (40 atoms, 60 k-points, 465 bands, k·p interpolation between the k-points, spin-polarised): 6.5 min on 16 vCPUs (Intel Xeon).", "r²SCAN single point with independent-particle optics (40 atoms, 60 k-points, 1 k-point for the optics, 197 empty bands, spin-polarised): 6.5 min on 16 vCPUs (Intel Xeon).", "Together these used 4.4 vCPU-hours."]}}